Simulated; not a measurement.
{"series": "Ordered monolayers: R = butyl; bare β-Ga₂O₃(010), rebuilt into ridges; 4.37 molecules per nm²", "what_changes": "the head", "about": "These values are gathered from the members' own records, and the series may have further members that aren't given here. A pair of members is compared in the methods that have both. The methods disagree on it if two put it in opposite orders, each by more than any stated margin, and it's otherwise too close to tell if one is within that margin. Signs are counted likewise. A percentage is null where the mean size is within the margin. Agreement between methods doesn't show that they're right.", "quantities": [{"quantity": "the energy of the equation, per molecule, in eV", "methods_and_checks": ["Plane-wave PAW DFT in VASP 6.6.1, at 0 K with no vibrations. rev-vdW-DF2 relaxed the structures, and r²SCAN+rVV10, optB88-vdW and BEEF-vdW are single points on those. These calculations missed our marks against measured monolayers, as their changes of work function are off by 69 to 87%, mostly too negative, and their energies are unchecked. A second, harder search of 55 random layers found a packing over 0.1 eV lower for 3 of them, by up to 0.3 eV (16%). It moved their changes of work function, which depend strongly on the packing, by about 0.14 eV (12%) on average, and by up to 1.6 eV."], "members": [{"member": "R–COOH → RCOO* + H*", "note": "One of the face's O has moved by 3.3 Å under the layer, and the values include that change of the face.", "rev-vdW-DF2": -2.17, "r²SCAN+rVV10": -2.53, "optB88-vdW": -2.43}, {"member": "R–NH₂ → RNH₂*", "optB88-vdW": -1.68}, {"member": "R–OH → RO* + H*", "note": "One of the face's O has moved by 3.3 Å under the layer, and the values include that change of the face.", "rev-vdW-DF2": -1.78, "r²SCAN+rVV10": -2.0, "optB88-vdW": -1.98, "BEEF-vdW": -1.48}, {"member": "R–PO(OH)₂ → RPO₃H* + H*", "note": "Protons moved as it relaxed. In each cell the molecules have given 6 to the face, where by the equation they give 3. The values are of the relaxed structure. Protons have made water of 1 of the face's own O in each cell, which stays in the layer. One of the face's O has moved by 3.1 Å under the layer, and the values include that change of the face.", "rev-vdW-DF2": -3.1, "r²SCAN+rVV10": -3.53, "optB88-vdW": -3.41, "BEEF-vdW": -2.43}, {"member": "R–SH → RS* + H*", "note": "One of the face's O has moved by 3.2 Å under the layer, and the values include that change of the face.", "rev-vdW-DF2": -1.98, "r²SCAN+rVV10": -2.19, "optB88-vdW": -2.17}, {"member": "R–SO₃H → RSO₃* + H*", "rev-vdW-DF2": -2.5, "r²SCAN+rVV10": -2.89, "optB88-vdW": -2.8, "BEEF-vdW": -2.02}]}, {"quantity": "the change of work function, in eV", "methods_and_checks": ["Plane-wave PAW DFT in VASP 6.6.1, at 0 K with no vibrations. rev-vdW-DF2 relaxed the structures, and r²SCAN+rVV10, optB88-vdW and BEEF-vdW are single points on those. These calculations missed our marks against measured monolayers, as their changes of work function are off by 69 to 87%, mostly too negative, and their energies are unchecked. A second, harder search of 55 random layers found a packing over 0.1 eV lower for 3 of them, by up to 0.3 eV (16%). It moved their changes of work function, which depend strongly on the packing, by about 0.14 eV (12%) on average, and by up to 1.6 eV."], "members": [{"member": "R–COOH → RCOO* + H*", "note": "One of the face's O has moved by 3.3 Å under the layer, and the values include that change of the face.", "r²SCAN+rVV10": -2.95, "optB88-vdW": -2.87, "BEEF-vdW": -2.85}, {"member": "R–NH₂ → RNH₂*"}, {"member": "R–OH → RO* + H*", "note": "One of the face's O has moved by 3.3 Å under the layer, and the values include that change of the face."}, {"member": "R–PO(OH)₂ → RPO₃H* + H*", "note": "Protons moved as it relaxed. In each cell the molecules have given 6 to the face, where by the equation they give 3. The values are of the relaxed structure. Protons have made water of 1 of the face's own O in each cell, which stays in the layer. One of the face's O has moved by 3.1 Å under the layer, and the values include that change of the face."}, {"member": "R–SH → RS* + H*", "note": "One of the face's O has moved by 3.2 Å under the layer, and the values include that change of the face.", "rev-vdW-DF2": -1.92, "r²SCAN+rVV10": -1.92, "optB88-vdW": -1.93, "BEEF-vdW": -1.9}, {"member": "R–SO₃H → RSO₃* + H*", "rev-vdW-DF2": -2.19, "r²SCAN+rVV10": -2.22, "optB88-vdW": -2.19, "BEEF-vdW": -2.14}]}]}